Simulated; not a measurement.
{"material": "amorphous Si₈₇Al₁₃ oxide", "family": "silicate, aluminate and oxynitride glasses", "design": {"Al": 13, "Mg": 0, "Sr": 0, "La": 0, "Y": 0, "Sc": 0, "Ta": 0, "Ti": 0, "nitrogen": 0}, "nominal_atomic_percent": {"Si": 29.64, "Al": 4.43, "O": 65.93}, "method": "One small cell of this glass, which a learned potential quenched from the melt. r²SCAN in the DFT code relaxed the atoms without spin, in a cell whose volume the potential had set, and HSE06 was run on the result. A gap lies between a cell's highest filled and lowest empty levels at Γ, so tail and defect states count. The formation energy is from the elements' crystals and O₂ and N₂ molecules, with no correction. The quench is many orders of magnitude faster than any real melt's, and the glass has no hydrogen or pores, so a deposited film may be denser or lighter. This composition may crystallise or unmix when it is really melted.", "check_against_measurements": "None of these values has been checked against measurements.", "atoms_in_the_cell": {"Al": 4, "O": 54, "Si": 24}, "shows_crystalline_order": false, "formation_energy_ev_per_atom": -2.903, "r2scan_gap_ev": 4.717, "hse06_gap_ev": 5.812, "relaxation": {"converged": true, "steps": 7, "energy_change_ev": -0.109, "largest_force_left_ev_per_angstrom": 0.033}, "structure_from_the_learned_potential": {"cubic_cell_side_angstrom": 10.701, "positions_angstrom": {"Al": [[2.97, 10.506, 1.762], [3.676, 4.986, 6.497], [4.963, 5.657, 0.073], [1.542, 0.4, 4.518]], "O": [[10.121, 4.393, 6.978], [10.328, 8.631, 1.583], [5.934, 4.422, 9.627], [10.071, 9.293, 4.027], [2.581, 4.302, 5.312], [8.257, 6.909, 1.925], [10.132, 0.649, 2.299], [3.742, 4.173, 8.115], [9.069, 2.248, 5.962], [6.883, 0.2, 1.495], [7.842, 4.41, 5.55], [6.408, 8.467, 2.701], [8.551, 10.619, 6.884], [9.315, 10.069, 9.319], [5.808, 6.09, 1.476], [3.992, 2.161, 5.353], [3.253, 6.672, 6.682], [6.71, 6.16, 3.949], [3.117, 1.468, 1.15], [5.544, 9.096, 0.321], [5.594, 2.51, 1.632], [2.713, 0.809, 7.479], [1.724, 2.049, 4.051], [1.1, 7.856, 5.529], [10.068, 1.466, 10.598], [8.474, 4.527, 10.55], [4.506, 10.25, 2.517], [3.962, 3.888, 0.171], [7.187, 2.239, 10.311], [8.281, 2.321, 1.894], [0.923, 6.487, 7.799], [9.065, 6.324, 8.268], [10.45, 6.036, 0.999], [9.234, 7.641, 5.937], [4.187, 7.071, 10.077], [4.027, 9.967, 9.089], [0.118, 4.678, 9.529], [7.693, 8.46, 8.039], [3.569, 3.474, 2.918], [7.882, 3.475, 8.076], [5.222, 4.828, 5.744], [10.327, 6.818, 3.561], [5.114, 0.368, 6.913], [4.794, 1.877, 9.143], [1.28, 10.641, 9.506], [6.95, 6.571, 6.58], [1.548, 10.181, 2.871], [3.017, 10.434, 5.167], [2.089, 8.822, 7.769], [0.226, 0.336, 5.633], [2.886, 9.196, 0.572], [6.706, 10.677, 8.898], [10.398, 1.375, 8.012], [10.496, 3.447, 1.303]], "Si": [[4.508, 3.464, 9.283], [10.452, 5.462, 8.149], [8.713, 3.645, 6.65], [5.229, 0.42, 8.513], [6.619, 5.479, 5.418], [1.888, 7.439, 6.905], [2.408, 10.232, 8.428], [6.756, 6.881, 2.517], [10.359, 7.878, 4.804], [9.787, 0.938, 6.55], [8.266, 7.241, 7.184], [8.057, 9.988, 8.288], [10.453, 0.526, 9.375], [9.791, 1.968, 1.404], [10.069, 4.65, 0.272], [6.951, 1.781, 1.174], [7.478, 3.67, 9.624], [4.124, 8.652, 10.433], [3.726, 0.774, 6.139], [10.634, 9.849, 2.605], [3.99, 2.75, 1.538], [9.839, 7.107, 2.019], [5.832, 9.696, 1.829], [2.926, 3.043, 4.403]]}}, "structure_relaxed_by_dft": {"cubic_cell_side_angstrom": 10.701, "positions_angstrom": {"Al": [[2.977, 10.5, 1.755], [3.689, 4.976, 6.466], [4.955, 5.653, 0.065], [1.555, 0.397, 4.535]], "O": [[10.164, 4.384, 6.994], [10.292, 8.65, 1.613], [5.934, 4.404, 9.618], [10.113, 9.332, 4.069], [2.58, 4.308, 5.289], [8.217, 6.917, 1.879], [10.15, 0.675, 2.35], [3.762, 4.139, 8.096], [9.082, 2.26, 5.949], [6.919, 0.162, 1.449], [7.882, 4.467, 5.574], [6.379, 8.46, 2.701], [8.57, 10.631, 6.898], [9.287, 10.095, 9.343], [5.772, 6.082, 1.476], [3.989, 2.171, 5.356], [3.25, 6.648, 6.698], [6.716, 6.152, 3.939], [3.084, 1.471, 1.151], [5.539, 9.057, 0.319], [5.584, 2.449, 1.599], [2.742, 0.798, 7.472], [1.749, 2.03, 4.018], [1.107, 7.815, 5.507], [10.117, 1.437, 10.642], [8.455, 4.521, 10.587], [4.531, 10.299, 2.478], [3.951, 3.884, 0.158], [7.22, 2.218, 10.295], [8.282, 2.307, 1.882], [0.899, 6.502, 7.8], [9.024, 6.309, 8.236], [10.441, 6.047, 1.038], [9.239, 7.697, 5.971], [4.169, 7.056, 10.053], [4.01, 9.93, 9.085], [0.08, 4.718, 9.551], [7.677, 8.473, 8.06], [3.602, 3.472, 2.913], [7.924, 3.491, 8.086], [5.251, 4.814, 5.75], [10.236, 6.845, 3.587], [5.131, 0.365, 6.897], [4.799, 1.851, 9.164], [1.261, 10.602, 9.466], [6.918, 6.627, 6.549], [1.558, 10.176, 2.874], [3.04, 10.435, 5.157], [2.089, 8.817, 7.715], [0.285, 0.368, 5.711], [2.889, 9.175, 0.574], [6.689, 10.673, 8.9], [10.371, 1.407, 8.043], [10.489, 3.459, 1.316]], "Si": [[4.505, 3.442, 9.278], [10.431, 5.481, 8.153], [8.751, 3.663, 6.647], [5.21, 0.399, 8.503], [6.627, 5.495, 5.418], [1.886, 7.413, 6.887], [2.395, 10.218, 8.383], [6.728, 6.879, 2.511], [10.352, 7.897, 4.827], [9.802, 0.961, 6.571], [8.24, 7.263, 7.173], [8.052, 9.999, 8.291], [10.453, 0.525, 9.383], [9.804, 1.974, 1.427], [10.053, 4.668, 0.298], [6.96, 1.748, 1.153], [7.49, 3.664, 9.622], [4.117, 8.629, 10.426], [3.75, 0.777, 6.119], [10.644, 9.861, 2.632], [3.986, 2.735, 1.539], [9.794, 7.124, 2.044], [5.837, 9.69, 1.809], [2.934, 3.046, 4.388]]}}, "run_times": ["a learned potential's quench at 7 K/ps in LAMMPS, 4 melts to a run, 4 runs (399 to 402 atoms): 2,742 to 4,187 s each on 4 vCPUs (AMD EPYC, Intel Xeon).", "a learned potential's quench of 6 small cells in LAMMPS (82 atoms): 323 s on 4 vCPUs (Intel Xeon).", "r²SCAN relaxation, 6 runs (80 to 82 atoms): 19 to 41 s each on 16 vCPUs (AMD EPYC, Intel Xeon).", "r²SCAN single point, 6 runs (80 to 82 atoms): 6 to 11 s each on 16 vCPUs (AMD EPYC, Intel Xeon).", "HSE06 single point, 6 runs (80 to 82 atoms): 13 to 27 s each on 16 vCPUs (AMD EPYC, Intel Xeon)."]}